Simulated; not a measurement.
{"material": "Fddd RuAl₂(001) on Cmce KO(111)", "family": "junctions of semiconductors and insulators", "design": {"substrate": "KO", "film": "RuAl2", "fit": 1}, "method": "One abrupt interface between two stoichiometric slabs in vacuum, at 0 K, with the film strained to the substrate. Indices are on the axes of each space group's standard setting. Each crystal was relaxed beforehand in r²SCAN+rVV10 in VASP. The learned potential PET-MAD ranked its faces and endings, and with D3 chose the arrangement, and but for magnetic metals and some other magnets set the film's thinning and inner displacements and each slab's far face, which DFT holds as they are. r²SCAN+rVV10 in our DFT code (PAW, 480 eV, dipole correction) relaxed up to 6 Å on each side of the interface, and the same atoms of each slab alone, for up to three pairs of endings. The values are those of the pair with the highest work of separation less the cost of its two cuts, which is the potential's less what the bare slabs gain in DFT. Band edges are those of the unstrained bulk crystals in HSE06, plus any spin–orbit shift from r²SCAN in VASP, lined up by the atoms' potentials in each slab's middle, and followed to the interface along any field there.", "check_against_measurements": {"summary": "The valence offsets were compared with published measurements on 103 pairs, whatever face was measured, and the conduction offsets on 40, many of them derived from measured gaps. They were 0.91 and 0.93 eV off (root mean square). Half of the valence offsets were within 0.38 eV, but 19 missed by over 1 eV, and the worst by 3.9 eV. Sorted afterwards, those with a face that is said to be made neutral by a partly filled plane, or with a warning of a field, did no better than predicting no change, and those with a gap of over 6 eV were about 1.2 eV off. The work and the dipole are unchecked. About a fifth of the library was added after this comparison: most of its magnets, ordered alloys and semimetals, every crystal of over 24 atoms, and those with Pr, Nd or a noble gas.", "properties": {"valence offset": {"bar": "missed, with a mean error in a change of 0.92 eV, against a bar of 0.35 and 1.76 for predicting no change", "least_change_taken_as_resolved": "0.95 eV"}, "conduction offset": {"bar": "missed, with a mean error in a change of 0.70 eV, against a bar of 0.35 and 1.42 for predicting no change", "least_change_taken_as_resolved": "0.95 eV"}}}, "warnings": ["Nothing tests how far the two crystals would react in time, or whether this interface could be grown. Other faces, endings or oxygen contents can give very different values."], "caution": "Some of these results are doubtful; see the notes after them.", "substrate": {"formula": "KO", "space_group": "Cmce", "lattice_lengths_A": [6.664, 6.911, 6.423], "face": "(111)", "cells_in_the_ending": 1, "outer_planes_before_relaxing": "K, KO at 0.7 Å, O₂ at 1.3 Å, KO at 1.9 Å", "on_the_relaxed_bare_face": "each element's outermost atom lies at a depth of 0.0 Å for K and 0.6 Å for O", "hse06_gap_eV": 4.24, "r2scan_rvv10_gap_without_spin_orbit_coupling_eV": 2.93, "spin_orbit_coupling_included": false, "bare_ionisation_energy_eV": 3.02, "bare_electron_affinity_eV": -1.21}, "film": {"formula": "RuAl2", "space_group": "Fddd", "lattice_lengths_A": [4.699, 7.963, 8.772], "face": "(001)", "cells_in_the_ending": 1, "outer_planes_before_relaxing": "RuAl₂, RuAl₂ at 2.2 Å", "on_the_relaxed_bare_face": "each element's outermost atom lies at a depth of 0.0 Å for Al and 0.1 Å for Ru", "note": "The lattice lengths are the unstrained crystal's, and the bare levels the strained film's.", "hse06_gap_eV": 0.59, "r2scan_rvv10_gap_without_spin_orbit_coupling_eV": 0.18, "spin_orbit_coupling_included": true, "bare_ionisation_energy_eV": 4.35, "bare_electron_affinity_eV": 3.76}, "fit": "2 cells of RuAl₂(001) on 1 of KO(111), with [100] along [1-10], in 38.5 Å² and 106 atoms; the film is strained by +2.7% and +0.1% in the plane and −0.5% along its normal", "values": {"valence_offset_eV": 1.18, "conduction_offset_eV": -2.47, "work_of_separation_J_per_m2": 0.46, "shortest_distance_across_A": 3.2, "interface_dipole_eV": 2.51, "alignment": "straddling (type I), with the lower conduction edge in RuAl₂ and the higher valence edge in RuAl₂"}, "standard_errors": {}, "definitions": {"valence_offset_eV": "The film's valence edge less the substrate's.", "conduction_offset_eV": "The film's conduction edge less the substrate's.", "work_of_separation_J_per_m2": "The energy to part the interface into two relaxed slabs, with the film still strained.", "shortest_distance_across_A": "The shortest distance between an atom of the substrate and one of the film.", "interface_dipole_eV": "How far joining raises the film's levels against the substrate's, from where a common vacuum level puts them."}, "search": ["the learned potential PET-MAD, with D3's dispersion, relaxed 32 placings, and has a work of separation of 0.59 J/m² for this one", "KO ends, before relaxing and in one cell of its face, in K, KO at 0.7 Å, O₂ at 1.3 Å, KO at 1.9 Å", "RuAl₂ ends, before relaxing and in one cell of its face, in RuAl₂, RuAl₂ at 2.2 Å"], "other_endings": [], "bonding": "shortest distance across 3.20 Å (Ru–K, the film's atom first); contacts within 1.17 times their covalent radii and 0.7 Å of both atoms' shortest: Ru–K 5.2 per nm² at 3.20–3.55 Å", "structure": {"cell_A": [[4.8, 0.0, 0.0], [-0.175, 8.017, 0.0], [0.0, 0.0, 56.0]], "symbols": "K K O O O O K K K K O O O O K K K K O O O O K K K K O O O O K K K K O O O O K K Ru Al Al Ru Al Al Ru Al Al Ru Al Al Ru Al Al Ru Al Al Ru Al Al Ru Al Al Ru Al Al Ru Al Al Ru Al Al Ru Al Al Ru Al Al Ru Al Al Ru Al Al Ru Al Al Ru Al Al Ru Al Al Ru Al Al Ru Al Al Ru Al Al Ru Al Al", "substrate_atoms": 40, "positions_from_the_learned_potential_A": [[3.81, 3.9, 6.63], [2.19, 7.41, 7.14], [1.42, 4.81, 7.19], [3.83, 1.53, 7.78], [4.71, 0.32, 7.92], [2.27, 5.03, 8.41], [1.42, 2.44, 8.44], [-0.1, 5.98, 9.14], [3.91, 1.01, 10.36], [2.34, 4.49, 11.05], [1.52, 1.94, 11.06], [3.83, 6.65, 11.58], [-0.08, 5.43, 11.73], [2.4, 2.13, 12.26], [1.42, 7.58, 12.27], [0.01, 3.06, 12.96], [3.91, 6.15, 14.19], [2.5, 1.62, 14.89], [1.52, 7.08, 14.89], [4.01, 3.78, 15.42], [0.09, 2.56, 15.57], [2.4, 7.28, 16.1], [1.6, 4.71, 16.11], [0.19, 0.18, 16.81], [4.09, 3.28, 18.03], [2.5, 6.77, 18.73], [1.7, 4.2, 18.74], [4.18, 0.91, 19.27], [0.08, 7.71, 19.38], [2.59, 4.41, 19.92], [1.75, 1.85, 20.01], [0.21, 5.34, 20.65], [4.19, 0.31, 21.91], [2.65, 3.92, 22.67], [1.78, 1.26, 22.58], [4.22, 6.01, 23.05], [0.26, 4.81, 23.19], [2.68, 1.51, 23.74], [1.73, 6.92, 24.16], [0.26, 2.41, 24.47], [2.34, 2.47, 49.18], [4.67, 3.83, 49.37], [2.33, 5.11, 49.37], [1.18, 0.46, 47.05], [1.12, 3.09, 47.14], [1.07, 5.85, 47.14], [4.74, 2.46, 44.92], [2.29, 3.85, 44.93], [-0.11, 5.09, 44.94], [1.09, 4.47, 42.76], [1.05, 7.1, 42.77], [1.14, 1.84, 42.77], [2.34, 2.46, 40.58], [4.7, 3.85, 40.57], [2.29, 5.09, 40.58], [1.18, 0.46, 38.4], [1.13, 3.09, 38.4], [1.06, 5.85, 38.41], [4.74, 2.46, 36.22], [2.3, 3.85, 36.21], [4.69, 5.09, 36.21], [1.09, 4.47, 34.03], [1.05, 7.1, 34.04], [1.14, 1.84, 34.04], [2.34, 2.46, 31.89], [4.7, 3.85, 31.85], [2.28, 5.09, 31.85], [1.18, 0.46, 29.74], [1.15, 3.09, 29.68], [1.04, 5.84, 29.66], [4.74, 2.47, 27.63], [2.35, 3.83, 27.43], [4.65, 5.11, 27.4], [4.66, 6.47, 49.18], [2.18, 7.84, 49.37], [0.01, 1.1, 49.37], [3.49, 4.47, 47.05], [3.44, 7.1, 47.14], [3.55, 1.84, 47.14], [2.25, 6.47, 44.92], [4.61, 7.86, 44.93], [2.38, 1.08, 44.94], [3.58, 0.46, 42.76], [3.53, 3.09, 42.77], [3.46, 5.85, 42.77], [4.65, 6.47, 40.58], [2.21, 7.86, 40.57], [4.78, 1.08, 40.58], [3.49, 4.47, 38.4], [3.45, 7.1, 38.4], [3.54, 1.84, 38.41], [2.25, 6.47, 36.22], [4.61, 7.86, 36.21], [2.38, 1.08, 36.21], [3.58, 0.46, 34.03], [3.53, 3.09, 34.04], [3.46, 5.85, 34.04], [4.65, 6.47, 31.89], [2.21, 7.86, 31.85], [4.77, 1.08, 31.85], [3.5, 4.47, 29.74], [3.45, 7.1, 29.67], [3.52, 1.83, 29.67], [2.25, 6.47, 27.62], [-0.15, 7.84, 27.44], [2.34, 1.1, 27.4]], "relaxed_positions_A": [[3.81, 3.9, 6.63], [2.19, 7.41, 7.14], [1.42, 4.81, 7.19], [3.83, 1.53, 7.78], [4.71, 0.32, 7.92], [2.27, 5.03, 8.41], [1.42, 2.44, 8.44], [-0.1, 5.98, 9.14], [3.91, 1.01, 10.36], [2.34, 4.49, 11.05], [1.52, 1.94, 11.06], [3.83, 6.65, 11.58], [-0.08, 5.43, 11.73], [2.4, 2.13, 12.26], [1.42, 7.58, 12.27], [0.01, 3.06, 12.96], [3.91, 6.15, 14.19], [2.5, 1.62, 14.89], [1.52, 7.08, 14.89], [4.01, 3.78, 15.42], [0.09, 2.56, 15.57], [2.4, 7.28, 16.1], [1.6, 4.71, 16.11], [0.19, 0.18, 16.81], [4.09, 3.28, 18.03], [2.5, 6.77, 18.73], [1.7, 4.2, 18.74], [4.18, 0.91, 19.27], [0.08, 7.71, 19.4], [2.58, 4.4, 19.94], [1.76, 1.84, 19.97], [0.2, 5.33, 20.61], [4.19, 0.31, 21.87], [2.66, 3.91, 22.62], [1.78, 1.26, 22.57], [4.24, 6.01, 23.07], [0.28, 4.83, 23.18], [2.69, 1.51, 23.71], [1.76, 6.94, 24.11], [0.28, 2.41, 24.43], [2.35, 2.47, 49.21], [4.67, 3.84, 49.4], [2.33, 5.12, 49.4], [1.18, 0.47, 47.08], [1.13, 3.1, 47.17], [1.07, 5.85, 47.17], [4.74, 2.47, 44.95], [2.3, 3.85, 44.96], [-0.11, 5.1, 44.97], [1.09, 4.48, 42.79], [1.05, 7.1, 42.8], [1.14, 1.85, 42.8], [2.34, 2.47, 40.61], [4.7, 3.85, 40.6], [2.29, 5.1, 40.61], [1.18, 0.47, 38.43], [1.14, 3.1, 38.43], [1.06, 5.86, 38.44], [4.74, 2.47, 36.25], [2.3, 3.85, 36.24], [4.69, 5.1, 36.24], [1.09, 4.48, 34.06], [1.05, 7.1, 34.07], [1.14, 1.85, 34.07], [2.34, 2.47, 31.89], [4.7, 3.86, 31.88], [2.29, 5.1, 31.88], [1.18, 0.47, 29.72], [1.15, 3.1, 29.71], [1.04, 5.86, 29.7], [4.74, 2.48, 27.62], [2.35, 3.83, 27.47], [4.64, 5.12, 27.45], [4.66, 6.48, 49.21], [2.18, 7.85, 49.4], [0.02, 1.11, 49.4], [3.5, 4.48, 47.08], [3.44, 7.11, 47.17], [3.56, 1.85, 47.17], [2.25, 6.48, 44.95], [4.61, 7.86, 44.96], [2.38, 1.09, 44.97], [3.58, 0.47, 42.79], [3.54, 3.1, 42.8], [3.46, 5.86, 42.8], [4.65, 6.48, 40.61], [2.21, 7.86, 40.6], [4.78, 1.09, 40.61], [3.49, 4.48, 38.43], [3.45, 7.1, 38.43], [3.55, 1.85, 38.44], [2.25, 6.48, 36.25], [4.61, 7.86, 36.24], [2.38, 1.09, 36.24], [3.58, 0.47, 34.06], [3.54, 3.1, 34.07], [3.46, 5.86, 34.07], [4.65, 6.48, 31.89], [2.21, 7.86, 31.88], [4.78, 1.09, 31.88], [3.5, 4.48, 29.72], [3.46, 7.11, 29.7], [3.53, 1.85, 29.7], [2.25, 6.48, 27.6], [-0.14, 7.84, 27.47], [2.33, 1.11, 27.45]], "largest_force_eV_per_A": 0.019}, "notes_on_the_results": {"warnings": ["Alone, the slab of RuAl₂ carries a field, by which its bare levels were moved 0.14 eV.", "Alone, the slab of RuAl₂ has states deep in its gap, as a face that isn't fully reconstructed does. Its bare levels, the dipole and the work may therefore be far from a real surface's, and so may the line-up where the crystals hardly bond.", "The joined cell has next to no gap in r²SCAN, so the offsets depend on how the states there are filled."]}, "run_times": ["structure search with the learned potential PET-MAD and D3 (106 atoms): 110 s on 16 vCPUs (Intel Xeon).", "r²SCAN+rVV10 potentials and edges of a bulk crystal in our DFT code, 2 runs (6 to 8 atoms): 4 to 6 s each on 16 vCPUs (AMD EPYC).", "HSE06 band edges of a bulk crystal in our DFT code, 2 runs (6 to 8 atoms): 7 to 12 s each on 16 vCPUs (AMD EPYC, Intel Xeon).", "r²SCAN+rVV10 relaxation of a slab in our DFT code, 3 runs (40 to 106 atoms): 59 to 569 s each on 16 vCPUs (Intel Xeon).", "r²SCAN+rVV10 single point of a slab in our DFT code, 3 runs (40 to 106 atoms): 44 to 293 s each on 16 vCPUs (AMD EPYC, Intel Xeon)."]}